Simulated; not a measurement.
{"material": "Cmcm Sr₂Ta₂O₇(010) on P6₃/mmc InGaO₃(11-20)", "family": "junctions of semiconductors and insulators", "design": {"substrate": "InGaO3", "film": "Sr2Ta2O7", "fit": 1}, "method": "One abrupt interface between two stoichiometric slabs in vacuum, at 0 K, with the film strained to the substrate. Indices are on the axes of each space group's standard setting. Each crystal was relaxed beforehand in r²SCAN+rVV10 in VASP. The learned potential PET-MAD ranked its faces and endings, and with D3 chose the arrangement, and but for magnetic metals and some other magnets set the film's thinning and inner displacements and each slab's far face, which DFT holds as they are. r²SCAN+rVV10 in our DFT code (PAW, 480 eV, dipole correction) relaxed up to 6 Å on each side of the interface, and the same atoms of each slab alone, for up to three pairs of endings. The values are those of the pair with the highest work of separation less the cost of its two cuts, which is the potential's less what the bare slabs gain in DFT. Band edges are those of the unstrained bulk crystals in HSE06, plus any spin–orbit shift from r²SCAN in VASP, lined up by the atoms' potentials in each slab's middle, and followed to the interface along any field there.", "check_against_measurements": {"summary": "The valence offsets were compared with published measurements on 103 pairs, whatever face was measured, and the conduction offsets on 40, many of them derived from measured gaps. They were 0.91 and 0.93 eV off (root mean square). Half of the valence offsets were within 0.38 eV, but 19 missed by over 1 eV, and the worst by 3.9 eV. Sorted afterwards, those with a face that is said to be made neutral by a partly filled plane, or with a warning of a field, did no better than predicting no change, and those with a gap of over 6 eV were about 1.2 eV off. The work and the dipole are unchecked. About a fifth of the library was added after this comparison: most of its magnets, ordered alloys and semimetals, every crystal of over 24 atoms, and those with Pr, Nd or a noble gas.", "properties": {"valence offset": {"bar": "missed, with a mean error in a change of 0.92 eV, against a bar of 0.35 and 1.76 for predicting no change", "least_change_taken_as_resolved": "0.95 eV"}, "conduction offset": {"bar": "missed, with a mean error in a change of 0.70 eV, against a bar of 0.35 and 1.42 for predicting no change", "least_change_taken_as_resolved": "0.95 eV"}}}, "known_limit": "Our DFT code often warns that a k-mesh, which is shifted off Γ, lacks the crystal's symmetry. For 107 bulk crystals with that warning, the HSE06 gaps were within 0.1 eV of VASP's. Its effect on the slabs is untested.", "warnings": ["Nothing tests how far the two crystals would react in time, or whether this interface could be grown. Other faces, endings or oxygen contents can give very different values."], "substrate": {"formula": "InGaO3", "space_group": "P6_3/mmc", "lattice_lengths_A": [3.322, 3.322, 12.027], "face": "(11-20)", "cells_in_the_ending": 1, "outer_planes_before_relaxing": "In₂Ga₂O₆, In₂Ga₂O₆ at 1.7 Å", "on_the_relaxed_bare_face": "each element's outermost atom lies at a depth of 0.0 Å for O, 0.2 Å for In and 0.3 Å for Ga", "hse06_gap_eV": 3.3, "r2scan_rvv10_gap_without_spin_orbit_coupling_eV": 2.19, "spin_orbit_coupling_included": true, "bare_ionisation_energy_eV": 7.21, "bare_electron_affinity_eV": 3.91}, "film": {"formula": "Sr2Ta2O7", "space_group": "Cmcm", "lattice_lengths_A": [3.955, 27.185, 5.689], "face": "(010)", "cells_in_the_ending": 1, "outer_planes_before_relaxing": "SrO₂, TaO at 1.6 Å", "on_the_relaxed_bare_face": "each element's outermost atom lies at a depth of 0.0 Å for O, 0.5 Å for Sr and 1.2 Å for Ta", "note": "The lattice lengths are the unstrained crystal's, and the bare levels the strained film's.", "hse06_gap_eV": 4.36, "r2scan_rvv10_gap_without_spin_orbit_coupling_eV": 3.43, "spin_orbit_coupling_included": true, "bare_ionisation_energy_eV": 7.52, "bare_electron_affinity_eV": 3.17}, "fit": "3 cells of Sr₂Ta₂O₇(010) on 1 of InGaO₃(11-20), with [001] along [1-100], in 69.2 Å² and 242 atoms; the film is strained by +1.4% and +1.1% in the plane and −0.8% along its normal", "values": {"valence_offset_eV": -0.6, "conduction_offset_eV": 0.46, "work_of_separation_J_per_m2": 1.03, "shortest_distance_across_A": 2.18, "interface_dipole_eV": -0.28, "alignment": "straddling (type I), with the lower conduction edge in InGaO₃ and the higher valence edge in InGaO₃"}, "standard_errors": {}, "definitions": {"valence_offset_eV": "The film's valence edge less the substrate's.", "conduction_offset_eV": "The film's conduction edge less the substrate's.", "work_of_separation_J_per_m2": "The energy to part the interface into two relaxed slabs, with the film still strained.", "shortest_distance_across_A": "The shortest distance between an atom of the substrate and one of the film.", "interface_dipole_eV": "How far joining raises the film's levels against the substrate's, from where a common vacuum level puts them."}, "search": ["the learned potential PET-MAD, with D3's dispersion, relaxed 32 placings, and has a work of separation of 1.01 J/m² for this one", "InGaO₃ ends, before relaxing and in one cell of its face, in In₂Ga₂O₆, In₂Ga₂O₆ at 1.7 Å", "Sr₂Ta₂O₇ ends, before relaxing and in one cell of its face, in SrO₂, TaO at 1.6 Å"], "other_endings": [], "bonding": "shortest distance across 2.18 Å (O–In, the film's atom first); contacts within 1.17 times their covalent radii and 0.7 Å of both atoms' shortest: O–In 2.9 per nm² at 2.18–2.23 Å, Sr–O 4.3 per nm² at 2.47–2.49 Å", "structure": {"cell_A": [[5.753, 0.0, 0.0], [0.0, 12.027, 0.0], [0.0, 0.0, 57.6]], "symbols": "In In Ga Ga O O O O O O In In Ga Ga O O O O O O In In Ga Ga O O O O O O In In Ga Ga O O O O O O In In Ga Ga O O O O O O In In Ga Ga O O O O O O In In Ga Ga O O O O O O In In Ga Ga O O O O O O In In Ga Ga O O O O O O In In Ga Ga O O O O O O In In Ga Ga O O O O O O Sr O O Ta O O O Ta Sr O O O O Sr Ta O O O Ta O O Sr Sr O O Ta O O O Ta Sr O O O O Sr Ta O O O Ta O O Sr Sr O O Ta O O O Ta Sr O O O O Sr Ta O O O Ta O O Sr Sr O O Ta O O O Ta Sr O O O O Sr Ta O O O Ta O O Sr Sr O O Ta O O O Ta Sr O O O O Sr Ta O O O Ta O O Sr Sr O O Ta O O O Ta Sr O O O O Sr Ta O O O Ta O O Sr", "substrate_atoms": 110, "positions_from_the_learned_potential_A": [[5.73, 11.67, 7.25], [0.03, 5.65, 7.25], [4.19, 2.96, 7.33], [1.57, 8.97, 7.33], [0.24, 3.33, 7.15], [5.51, 9.35, 7.15], [4.14, 1.07, 7.1], [1.91, 10.85, 7.05], [1.61, 7.08, 7.1], [3.85, 4.84, 7.05], [2.87, 0.06, 8.67], [2.88, 6.08, 8.67], [1.09, 2.98, 8.78], [4.67, 9.0, 8.78], [2.98, 2.9, 8.8], [2.77, 8.91, 8.8], [0.97, 1.01, 8.69], [4.65, 10.97, 8.96], [4.79, 7.02, 8.69], [1.11, 4.96, 8.96], [5.74, 0.05, 10.46], [0.01, 6.07, 10.46], [3.88, 3.02, 10.48], [1.87, 9.03, 10.48], [0.05, 2.94, 10.42], [5.7, 8.95, 10.42], [3.82, 1.06, 10.47], [1.88, 10.99, 10.41], [1.93, 7.07, 10.47], [3.88, 4.97, 10.41], [2.88, 0.0, 12.1], [2.88, 6.01, 12.1], [0.96, 3.01, 12.1], [4.79, 9.02, 12.1], [2.88, 3.01, 12.1], [2.88, 9.02, 12.1], [0.96, 1.05, 12.1], [4.79, 10.98, 12.1], [4.79, 7.07, 12.1], [0.96, 4.96, 12.1], [5.75, 0.0, 13.76], [5.75, 6.01, 13.76], [3.84, 3.01, 13.76], [1.92, 9.02, 13.76], [5.75, 3.01, 13.76], [5.75, 9.02, 13.76], [3.84, 1.05, 13.76], [1.92, 10.98, 13.76], [1.92, 7.07, 13.76], [3.84, 4.96, 13.76], [2.88, 0.0, 15.42], [2.88, 6.01, 15.42], [0.96, 3.01, 15.42], [4.79, 9.02, 15.42], [2.88, 3.01, 15.42], [2.88, 9.02, 15.42], [0.96, 1.05, 15.42], [4.79, 10.98, 15.42], [4.79, 7.07, 15.42], [0.96, 4.96, 15.42], [5.75, 0.0, 17.08], [5.75, 6.01, 17.08], [3.84, 3.01, 17.08], [1.92, 9.02, 17.08], [5.75, 3.01, 17.08], [5.75, 9.02, 17.08], [3.84, 1.05, 17.08], [1.92, 10.98, 17.08], [1.92, 7.07, 17.08], [3.84, 4.96, 17.08], [2.88, 0.0, 18.74], [2.88, 6.01, 18.74], [0.96, 3.01, 18.74], [4.79, 9.02, 18.74], [2.88, 3.01, 18.74], [2.88, 9.02, 18.74], [0.96, 1.05, 18.74], [4.79, 10.98, 18.74], [4.79, 7.07, 18.74], [0.96, 4.96, 18.74], [0.01, 12.0, 20.39], [5.74, 5.95, 20.41], [3.87, 3.0, 20.37], [1.87, 9.01, 20.32], [0.04, 3.08, 20.42], [5.7, 9.07, 20.43], [3.87, 1.04, 20.44], [1.91, 10.97, 20.36], [1.87, 7.04, 20.42], [3.82, 4.97, 20.4], [2.88, 11.98, 22.14], [2.86, 5.96, 22.14], [1.05, 3.0, 22.07], [4.67, 9.05, 22.01], [2.95, 3.1, 22.04], [2.81, 9.1, 21.95], [1.08, 1.02, 21.94], [4.79, 11.05, 22.18], [4.69, 7.05, 21.99], [0.93, 5.0, 22.23], [0.02, 0.3, 23.69], [5.73, 6.34, 23.71], [4.09, 3.03, 23.57], [1.55, 9.08, 23.38], [0.12, 2.62, 23.61], [5.47, 8.84, 23.69], [3.73, 1.18, 23.91], [1.74, 10.89, 23.66], [1.91, 7.25, 23.68], [4.01, 4.92, 23.85], [0.68, 11.19, 50.07], [5.01, 1.17, 50.55], [2.09, 1.17, 50.55], [3.55, 1.17, 49.45], [3.55, 11.19, 49.11], [4.96, 1.17, 47.74], [2.13, 1.17, 47.74], [0.67, 1.17, 46.52], [3.55, 11.19, 46.51], [0.67, 11.19, 46.32], [4.98, 1.18, 45.04], [2.11, 1.17, 45.04], [3.55, 3.18, 43.76], [0.67, 3.18, 43.59], [3.55, 1.17, 43.55], [5.02, 1.19, 42.35], [2.07, 1.15, 42.35], [0.67, 3.18, 41.0], [0.67, 1.17, 40.72], [5.06, 1.16, 39.45], [2.03, 1.19, 39.46], [3.55, 3.18, 39.32], [0.67, 1.17, 37.28], [4.91, 11.21, 37.14], [2.18, 11.18, 37.14], [3.55, 11.2, 35.88], [3.55, 1.17, 35.6], [4.95, 3.16, 34.25], [2.15, 3.19, 34.25], [0.67, 11.19, 33.04], [3.55, 1.17, 33.01], [0.67, 1.17, 32.84], [4.98, 11.2, 31.56], [2.11, 11.19, 31.56], [3.52, 1.17, 30.27], [0.7, 1.19, 30.09], [3.54, 11.2, 30.05], [4.91, 11.31, 28.74], [1.93, 11.14, 29.0], [0.89, 1.16, 27.48], [0.81, 11.18, 27.2], [4.95, 3.18, 26.2], [2.1, 3.18, 25.94], [3.52, 1.15, 26.35], [0.68, 3.18, 50.07], [5.01, 5.18, 50.55], [2.09, 5.18, 50.55], [3.55, 5.18, 49.45], [3.55, 3.18, 49.11], [4.96, 5.18, 47.74], [2.13, 5.18, 47.74], [0.67, 5.18, 46.52], [3.55, 3.17, 46.51], [0.67, 3.18, 46.32], [4.98, 5.18, 45.04], [2.11, 5.18, 45.04], [3.55, 7.19, 43.76], [0.67, 7.18, 43.59], [3.55, 5.18, 43.55], [5.02, 5.2, 42.35], [2.07, 5.16, 42.35], [0.67, 7.19, 41.0], [0.67, 5.18, 40.72], [5.06, 5.17, 39.45], [2.03, 5.2, 39.46], [3.55, 7.19, 39.32], [0.67, 5.18, 37.28], [4.91, 3.19, 37.14], [2.18, 3.16, 37.14], [3.55, 3.18, 35.88], [3.55, 5.18, 35.6], [4.95, 7.17, 34.25], [2.15, 7.2, 34.25], [0.67, 3.18, 33.04], [3.55, 5.18, 33.01], [0.67, 5.18, 32.84], [4.98, 3.18, 31.56], [2.11, 3.17, 31.56], [3.52, 5.19, 30.26], [0.7, 5.17, 30.1], [3.58, 3.18, 30.07], [5.1, 3.17, 28.92], [2.14, 3.17, 28.84], [0.91, 5.2, 27.49], [0.75, 3.18, 27.16], [5.34, 6.91, 25.79], [2.38, 7.45, 26.38], [3.5, 5.2, 26.26], [0.68, 7.18, 50.07], [5.01, 9.19, 50.55], [2.09, 9.19, 50.55], [3.55, 9.19, 49.45], [3.55, 7.18, 49.11], [4.96, 9.19, 47.74], [2.13, 9.19, 47.74], [0.67, 9.19, 46.52], [3.55, 7.18, 46.51], [0.67, 7.19, 46.32], [4.98, 9.19, 45.04], [2.11, 9.19, 45.04], [3.55, 11.19, 43.76], [0.67, 11.19, 43.59], [3.55, 9.19, 43.55], [5.02, 9.2, 42.35], [2.07, 9.17, 42.35], [0.67, 11.19, 41.0], [0.67, 9.19, 40.72], [5.06, 9.17, 39.45], [2.03, 9.2, 39.46], [3.55, 11.19, 39.32], [0.67, 9.19, 37.28], [4.91, 7.2, 37.14], [2.18, 7.17, 37.14], [3.55, 7.19, 35.88], [3.55, 9.19, 35.6], [4.95, 11.18, 34.25], [2.15, 11.21, 34.25], [0.67, 7.18, 33.04], [3.55, 9.19, 33.01], [0.67, 9.19, 32.84], [4.98, 7.19, 31.56], [2.11, 7.18, 31.56], [3.62, 9.19, 30.25], [0.63, 9.2, 30.13], [3.55, 7.19, 30.06], [4.92, 7.09, 28.76], [1.93, 7.26, 29.01], [0.36, 9.2, 27.4], [0.81, 7.21, 27.23], [5.38, 11.46, 25.73], [2.4, 10.95, 26.38], [4.08, 9.21, 25.71]], "relaxed_positions_A": [[5.73, 11.67, 7.25], [0.03, 5.65, 7.25], [4.19, 2.96, 7.33], [1.57, 8.97, 7.33], [0.24, 3.33, 7.15], [5.51, 9.35, 7.15], [4.14, 1.07, 7.1], [1.91, 10.85, 7.05], [1.61, 7.08, 7.1], [3.85, 4.84, 7.05], [2.87, 0.06, 8.67], [2.88, 6.08, 8.67], [1.09, 2.98, 8.78], [4.67, 9.0, 8.78], [2.98, 2.9, 8.8], [2.77, 8.91, 8.8], [0.97, 1.01, 8.69], [4.65, 10.97, 8.96], [4.79, 7.02, 8.69], [1.11, 4.96, 8.96], [5.74, 0.05, 10.46], [0.01, 6.07, 10.46], [3.88, 3.02, 10.48], [1.87, 9.03, 10.48], [0.05, 2.94, 10.42], [5.7, 8.95, 10.42], [3.82, 1.06, 10.47], [1.88, 10.99, 10.41], [1.93, 7.07, 10.47], [3.88, 4.97, 10.41], [2.88, 0.0, 12.1], [2.88, 6.01, 12.1], [0.96, 3.01, 12.1], [4.79, 9.02, 12.1], [2.88, 3.01, 12.1], [2.88, 9.02, 12.1], [0.96, 1.05, 12.1], [4.79, 10.98, 12.1], [4.79, 7.07, 12.1], [0.96, 4.96, 12.1], [5.75, 0.0, 13.76], [5.75, 6.01, 13.76], [3.84, 3.01, 13.76], [1.92, 9.02, 13.76], [5.75, 3.01, 13.76], [5.75, 9.02, 13.76], [3.84, 1.05, 13.76], [1.92, 10.98, 13.76], [1.92, 7.07, 13.76], [3.84, 4.96, 13.76], [2.88, 0.0, 15.42], [2.88, 6.01, 15.42], [0.96, 3.01, 15.42], [4.79, 9.02, 15.42], [2.88, 3.01, 15.42], [2.88, 9.02, 15.42], [0.96, 1.05, 15.42], [4.79, 10.98, 15.42], [4.79, 7.07, 15.42], [0.96, 4.96, 15.42], [5.75, 0.0, 17.08], [5.75, 6.01, 17.08], [3.84, 3.01, 17.08], [1.92, 9.02, 17.08], [5.75, 3.01, 17.08], [5.75, 9.02, 17.08], [3.84, 1.05, 17.08], [1.92, 10.98, 17.08], [1.92, 7.07, 17.08], [3.84, 4.96, 17.08], [2.88, 0.0, 18.74], [2.88, 6.01, 18.74], [0.96, 3.01, 18.74], [4.79, 9.02, 18.74], [2.88, 3.01, 18.74], [2.88, 9.02, 18.74], [0.96, 1.05, 18.74], [4.79, 10.98, 18.74], [4.79, 7.07, 18.74], [0.96, 4.96, 18.74], [0.01, 12.0, 20.4], [5.74, 5.95, 20.41], [3.87, 3.0, 20.38], [1.87, 9.01, 20.33], [0.04, 3.07, 20.42], [5.7, 9.07, 20.43], [3.86, 1.05, 20.44], [1.91, 10.97, 20.35], [1.87, 7.04, 20.41], [3.82, 4.96, 20.4], [2.88, 11.98, 22.14], [2.85, 5.94, 22.14], [1.04, 3.0, 22.07], [4.66, 9.05, 22.02], [2.94, 3.11, 22.05], [2.8, 9.11, 21.95], [1.08, 1.02, 21.93], [4.79, 11.05, 22.17], [4.68, 7.05, 21.98], [0.92, 4.99, 22.22], [0.01, 0.29, 23.69], [5.71, 6.34, 23.7], [4.08, 3.03, 23.6], [1.54, 9.08, 23.38], [0.11, 2.62, 23.61], [5.46, 8.85, 23.69], [3.72, 1.17, 23.92], [1.72, 10.89, 23.64], [1.89, 7.25, 23.63], [3.99, 4.92, 23.85], [0.7, 11.19, 50.05], [5.03, 1.17, 50.52], [2.11, 1.17, 50.52], [3.57, 1.17, 49.42], [3.57, 11.19, 49.08], [4.98, 1.17, 47.71], [2.15, 1.17, 47.71], [0.69, 1.17, 46.49], [3.57, 11.19, 46.48], [0.69, 11.19, 46.29], [5.0, 1.18, 45.01], [2.13, 1.17, 45.01], [3.56, 3.18, 43.73], [0.69, 3.18, 43.56], [3.57, 1.17, 43.53], [5.04, 1.19, 42.32], [2.09, 1.15, 42.32], [0.69, 3.18, 40.97], [0.69, 1.17, 40.69], [5.08, 1.16, 39.42], [2.05, 1.19, 39.43], [3.57, 3.18, 39.29], [0.69, 1.17, 37.25], [4.93, 11.21, 37.11], [2.2, 11.18, 37.11], [3.56, 11.2, 35.85], [3.57, 1.17, 35.57], [4.97, 3.16, 34.22], [2.16, 3.19, 34.22], [0.69, 11.19, 33.01], [3.56, 1.17, 32.98], [0.69, 1.17, 32.81], [5.0, 11.2, 31.53], [2.13, 11.19, 31.53], [3.54, 1.17, 30.24], [0.71, 1.18, 30.07], [3.56, 11.2, 30.03], [4.92, 11.3, 28.71], [1.95, 11.14, 28.97], [0.9, 1.16, 27.46], [0.82, 11.17, 27.19], [4.97, 3.18, 26.16], [2.12, 3.17, 25.91], [3.54, 1.14, 26.38], [0.7, 3.18, 50.05], [5.03, 5.18, 50.52], [2.11, 5.18, 50.52], [3.57, 5.18, 49.42], [3.57, 3.18, 49.08], [4.98, 5.18, 47.71], [2.15, 5.18, 47.71], [0.69, 5.18, 46.49], [3.57, 3.17, 46.48], [0.69, 3.18, 46.29], [5.0, 5.18, 45.01], [2.13, 5.18, 45.01], [3.56, 7.19, 43.73], [0.69, 7.18, 43.56], [3.57, 5.18, 43.53], [5.04, 5.2, 42.32], [2.09, 5.16, 42.32], [0.69, 7.19, 40.97], [0.69, 5.18, 40.69], [5.08, 5.17, 39.42], [2.05, 5.2, 39.43], [3.57, 7.19, 39.29], [0.69, 5.18, 37.25], [4.93, 3.19, 37.11], [2.2, 3.16, 37.11], [3.56, 3.18, 35.85], [3.57, 5.18, 35.57], [4.97, 7.17, 34.22], [2.16, 7.2, 34.22], [0.69, 3.18, 33.01], [3.56, 5.18, 32.98], [0.69, 5.18, 32.81], [5.0, 3.18, 31.53], [2.13, 3.17, 31.53], [3.54, 5.18, 30.24], [0.72, 5.16, 30.07], [3.6, 3.17, 30.04], [5.11, 3.17, 28.88], [2.16, 3.16, 28.81], [0.92, 5.19, 27.46], [0.77, 3.18, 27.13], [5.34, 6.91, 25.78], [2.38, 7.44, 26.34], [3.51, 5.19, 26.29], [0.7, 7.18, 50.05], [5.03, 9.19, 50.52], [2.11, 9.19, 50.52], [3.57, 9.19, 49.42], [3.57, 7.18, 49.08], [4.98, 9.19, 47.71], [2.15, 9.19, 47.71], [0.69, 9.19, 46.49], [3.57, 7.18, 46.48], [0.69, 7.19, 46.29], [5.0, 9.19, 45.01], [2.13, 9.19, 45.01], [3.56, 11.19, 43.73], [0.69, 11.19, 43.56], [3.57, 9.19, 43.53], [5.04, 9.2, 42.32], [2.09, 9.17, 42.32], [0.69, 11.19, 40.97], [0.69, 9.19, 40.69], [5.08, 9.17, 39.42], [2.05, 9.2, 39.43], [3.57, 11.19, 39.29], [0.69, 9.19, 37.25], [4.93, 7.2, 37.11], [2.2, 7.17, 37.11], [3.56, 7.19, 35.85], [3.57, 9.19, 35.57], [4.97, 11.18, 34.22], [2.16, 11.21, 34.22], [0.69, 7.18, 33.01], [3.56, 9.19, 32.98], [0.69, 9.19, 32.81], [5.0, 7.19, 31.53], [2.13, 7.18, 31.53], [3.64, 9.19, 30.22], [0.65, 9.19, 30.11], [3.57, 7.18, 30.04], [4.94, 7.08, 28.74], [1.96, 7.25, 28.97], [0.38, 9.19, 27.39], [0.82, 7.2, 27.21], [5.39, 11.45, 25.71], [2.41, 10.96, 26.36], [4.08, 9.2, 25.73]], "largest_force_eV_per_A": 0.018}, "run_times": ["structure search with the learned potential PET-MAD and D3 (242 atoms): 599 s on 16 vCPUs (AMD EPYC).", "r²SCAN+rVV10 potentials and edges of a bulk crystal in our DFT code, 2 runs (10 to 22 atoms): 6 to 7 s each on 16 vCPUs (AMD EPYC).", "HSE06 band edges of a bulk crystal in our DFT code (10 atoms): 8 s on 16 vCPUs (AMD EPYC).", "HSE06 band edges of a bulk crystal in our DFT code (22 atoms): 16 s on 60 vCPUs (Intel Xeon).", "r²SCAN+rVV10 relaxation of a slab in our DFT code, 3 runs (110 to 242 atoms): 81 to 1,183 s each on 16 vCPUs (AMD EPYC).", "r²SCAN+rVV10 single point of a slab in our DFT code, 3 runs (110 to 242 atoms): 44 to 291 s each on 16 vCPUs (AMD EPYC)."]}